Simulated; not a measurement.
{"formula": "Y4Pt2Ga5", "space_group": "P2/m", "property": "plasma frequency and Fermi velocity", "method": {"name": "r²SCAN", "program": "The DFT code and BoltzTraP2 26.3.1", "known_error": "In our tests on 28 metals, its plasma frequencies missed the measured ones by 13% in the median and were mostly too high, most of all in the magnets Fe and FeSn, at 1.7 and 2.6 times the measured."}, "notes": ["BoltzTraP2 interpolated the bands from 4833 irreducible k-points. The sums over the Fermi surface are at 300 K, without spin–orbit coupling. The plasma frequency is Drude's, unscreened. All electrons are taken to have one mean free path λ, which isn't calculated. Correlations that make electrons heavier are left out."], "values": {"plasma_frequency_eV": 4.16, "rms_fermi_velocity_1e5_m_per_s": 5.2, "resistivity_times_mean_free_path_1e-16_ohm_m2": 15.8, "lowest_plasma_frequency_eV": 3.28, "highest_plasma_frequency_eV": 5.35, "resistivity_times_mean_free_path_along_best_axis_1e-16_ohm_m2": 10.1, "resistivity_times_mean_free_path_along_worst_axis_1e-16_ohm_m2": 23.7}, "structure": {"cell": {"a": 7.06, "b": 3.615, "c": 9.209, "beta": 94.05}, "sites": [["Y", "2m", 0.2501, 0, 0.5598], ["Y", "2m", 0.3219, 0, 0.1243], ["Pt", "2n", 0.4277, 0.5, 0.3549], ["Ga", "1b", 0, 0.5, 0], ["Ga", "2n", 0.0523, 0.5, 0.2992], ["Ga", "2n", 0.3078, 0.5, 0.8413]], "relaxed_in": "r²SCAN", "starting_structure": "a guess, made by putting other elements into a known structure and scaling its cell"}, "ground_state": {"method": "r²SCAN", "program": "dft", "energy_above_hull_meV_per_atom": 170, "magnetic_order": "none"}, "notes_on_the_results": {"notes": ["The plasma frequency is 5.35 eV along b, 3.53 at 9° from [10−1] and 3.28 at 24° from [101], with a root mean square of 4.16. On their own k-mesh, these sums have 0.52 states per eV and atom at the Fermi level.", "The resistivity times λ is 10.1 × 10⁻¹⁶ Ω m² along b, 20.9 at 12° from [10−1] and 23.7 at 3° from [101], with a harmonic mean of 15.8."]}, "run_times": {"this_property": ["r²SCAN single point with band energies, 13 runs (11 atoms, 192 k-points): from 9 s (bands at 250 k-points) to 43 s (bands at 1,208 k-points) on 16 vCPUs (AMD EPYC), summing to 5.5 min.", "BoltzTraP2, band interpolation and Boltzmann transport, 4 runs (11 atoms): from 5 s (9 bands, 95 irreducible k-points) to 28 s (10 bands, 1,720 irreducible k-points) on 4 vCPUs (AMD EPYC), summing to 51 s.", "BoltzTraP2, band interpolation and Boltzmann transport (11 atoms, 10 bands, 4,833 irreducible k-points): 54 s on 32 vCPUs (AMD EPYC).", "Together these used 2.0 vCPU-hours."]}}